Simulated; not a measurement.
{"series": "Au clusters on Cu(111)", "what_changes": "the number of atoms", "about": "These values are gathered from the members' own records, and the series may have further members that aren't given here. A pair of members is compared in the methods that have both. The methods disagree on it if two put it in opposite orders, each by more than any stated margin, and it's otherwise too close to tell if one is within that margin. Signs are counted likewise. A percentage is null where the mean size is within the margin. Agreement between methods doesn't show that they're right.", "quantities": [{"quantity": "heaped less flat, for the whole cluster (positive if flat is lower), in eV", "methods_and_checks": ["Slab DFT in our DFT code, on the lowest flat and heaped clusters that a search with learned potentials and DFT found. Each semilocal method relaxed those, and any hybrid's or VASP's values are single points. A positive binding is a gain. One that breaks or much stretches a bond of the slab counts as reacted, and is used only where no other was found, or where most clusters react. A cluster is heaped if an atom sits on top of others, or stands over 1.2 Å above one and clearly further from the slab, so an upright one counts. Any other is called flat, and can be tilted, puckered or even three-dimensional. Either may be a saddle. This method missed our own marks against measurements. In r²SCAN+rVV10, dimers' binding on metals had a median error of 47% (0.09 eV; always guessing the measured median gives 34%), too strong in 6 of 14, with the right sign in 10 of 11 changes over 0.1 eV. Lone atoms' binding, nearly all on metals, had a median error of 26% (0.53 eV; always guessing the measured median gives 15%), too strong in 21 of 26, with the right sign in 48 of 62 changes over 0.1 eV. Whether the flat cluster of six is the lower gave the observed wetting in 50 of 59 pairs, and wrongly said 'wets' in 9 and 'does not wet' in 0, while guessing that metals alone are wetted gets 50. No nitride, silica or passivated face was among these. The search can miss a form's lowest cluster, and the slab, its mesh or a sheet's cell can be too small. A search of twice the effort from another seed, on 25 random pairs whose surface mostly stays intact, ended over 0.1 eV lower for 8 of 129 structures and as much higher for 1 (by at most 1.2 eV, or 11% of that one's binding against free atoms). It found 6 forms that the first hadn't, and missed 3. With a denser mesh (and a metal one layer thicker) or a wider sheet, the binding per atom of 12 clusters of four against free atoms moved by at most 0.09 eV (2%). Heaped less flat moved by at most 0.11 eV (10% of its mean size), but for one case whose new search missed the lowest heap, by 2.0 eV."], "members": [{"member": "2 atoms", "r²SCAN+rVV10": 1.69, "RPBE": 0.99, "PBEsol": 1.55}, {"member": "3 atoms", "r²SCAN+rVV10": 1.14, "RPBE": 0.67, "PBEsol": 1.05}, {"member": "4 atoms", "note": "Its own record lists doubts.", "r²SCAN+rVV10": 0.77, "RPBE": 0.44, "PBEsol": 0.72}, {"member": "5 atoms", "note": "Its own record lists doubts.", "r²SCAN+rVV10": 0.53, "RPBE": 0.28, "PBEsol": 0.51}, {"member": "6 atoms", "note": "Its own record lists doubts.", "r²SCAN+rVV10": 0.44, "RPBE": 0.27, "PBEsol": 0.4}], "agreement": {"margin": 0.05, "all methods": {"on_each_member's_sign": {"agree": 5, "disagree": 0}, "on_each_pair's_order": {"agree": 9, "disagree": 0, "too_close_to_tell": 1}}, "RPBE against r²SCAN+rVV10": {"on_each_member's_sign": {"agree": 5, "disagree": 0}, "on_each_pair's_order": {"agree": 9, "disagree": 0, "too_close_to_tell": 1}, "mean_difference": -0.384, "mean_absolute_difference_as_percent_of_the_mean_size": 42.0, "mean_absolute_difference_in_changes_between_members_as_percent_of_their_mean_size": 41.2}, "PBEsol against r²SCAN+rVV10": {"on_each_member's_sign": {"agree": 5, "disagree": 0}, "on_each_pair's_order": {"agree": 10, "disagree": 0}, "mean_difference": -0.068, "mean_absolute_difference_as_percent_of_the_mean_size": 7.4, "mean_absolute_difference_in_changes_between_members_as_percent_of_their_mean_size": 9.3}}}, {"quantity": "binding of the last atom, against a lone adatom, in eV", "methods_and_checks": ["Slab DFT in our DFT code, on the lowest flat and heaped clusters that a search with learned potentials and DFT found. Each semilocal method relaxed those, and any hybrid's or VASP's values are single points. A positive binding is a gain. One that breaks or much stretches a bond of the slab counts as reacted, and is used only where no other was found, or where most clusters react. A cluster is heaped if an atom sits on top of others, or stands over 1.2 Å above one and clearly further from the slab, so an upright one counts. Any other is called flat, and can be tilted, puckered or even three-dimensional. Either may be a saddle. This method missed our own marks against measurements. In r²SCAN+rVV10, dimers' binding on metals had a median error of 47% (0.09 eV; always guessing the measured median gives 34%), too strong in 6 of 14, with the right sign in 10 of 11 changes over 0.1 eV. Lone atoms' binding, nearly all on metals, had a median error of 26% (0.53 eV; always guessing the measured median gives 15%), too strong in 21 of 26, with the right sign in 48 of 62 changes over 0.1 eV. Whether the flat cluster of six is the lower gave the observed wetting in 50 of 59 pairs, and wrongly said 'wets' in 9 and 'does not wet' in 0, while guessing that metals alone are wetted gets 50. No nitride, silica or passivated face was among these. The search can miss a form's lowest cluster, and the slab, its mesh or a sheet's cell can be too small. A search of twice the effort from another seed, on 25 random pairs whose surface mostly stays intact, ended over 0.1 eV lower for 8 of 129 structures and as much higher for 1 (by at most 1.2 eV, or 11% of that one's binding against free atoms). It found 6 forms that the first hadn't, and missed 3. With a denser mesh (and a metal one layer thicker) or a wider sheet, the binding per atom of 12 clusters of four against free atoms moved by at most 0.09 eV (2%). Heaped less flat moved by at most 0.11 eV (10% of its mean size), but for one case whose new search missed the lowest heap, by 2.0 eV."], "members": [{"member": "2 atoms", "r²SCAN+rVV10": 0.08, "RPBE": -0.05, "PBEsol": 0.11}, {"member": "3 atoms", "r²SCAN+rVV10": 0.32, "RPBE": 0.14, "PBEsol": 0.36}, {"member": "4 atoms", "note": "Its own record lists doubts.", "r²SCAN+rVV10": 0.17, "RPBE": -0.06, "PBEsol": 0.21}, {"member": "5 atoms", "note": "Its own record lists doubts.", "r²SCAN+rVV10": 0.31, "RPBE": 0.0, "PBEsol": 0.38}, {"member": "6 atoms", "note": "Its own record lists doubts.", "r²SCAN+rVV10": 0.46, "RPBE": 0.13, "PBEsol": 0.48}], "agreement": {"margin": 0.05, "all methods": {"on_each_member's_sign": {"agree": 2, "disagree": 1, "too_close_to_tell": 2}, "on_each_pair's_order": {"agree": 6, "disagree": 0, "too_close_to_tell": 4}}, "RPBE against r²SCAN+rVV10": {"on_each_member's_sign": {"agree": 2, "disagree": 1, "too_close_to_tell": 2}, "on_each_pair's_order": {"agree": 6, "disagree": 0, "too_close_to_tell": 4}, "mean_difference": -0.236, "mean_absolute_difference_as_percent_of_the_mean_size": 88.1, "mean_absolute_difference_in_changes_between_members_as_percent_of_their_mean_size": 58.2}, "PBEsol against r²SCAN+rVV10": {"on_each_member's_sign": {"agree": 5, "disagree": 0}, "on_each_pair's_order": {"agree": 9, "disagree": 0, "too_close_to_tell": 1}, "mean_difference": 0.04, "mean_absolute_difference_as_percent_of_the_mean_size": 14.9, "mean_absolute_difference_in_changes_between_members_as_percent_of_their_mean_size": 12.1}}}, {"quantity": "energy per atom over the bulk metal, in eV", "methods_and_checks": ["Slab DFT in our DFT code, on the lowest flat and heaped clusters that a search with learned potentials and DFT found. Each semilocal method relaxed those, and any hybrid's or VASP's values are single points. A positive binding is a gain. One that breaks or much stretches a bond of the slab counts as reacted, and is used only where no other was found, or where most clusters react. A cluster is heaped if an atom sits on top of others, or stands over 1.2 Å above one and clearly further from the slab, so an upright one counts. Any other is called flat, and can be tilted, puckered or even three-dimensional. Either may be a saddle. This method missed our own marks against measurements. In r²SCAN+rVV10, dimers' binding on metals had a median error of 47% (0.09 eV; always guessing the measured median gives 34%), too strong in 6 of 14, with the right sign in 10 of 11 changes over 0.1 eV. Lone atoms' binding, nearly all on metals, had a median error of 26% (0.53 eV; always guessing the measured median gives 15%), too strong in 21 of 26, with the right sign in 48 of 62 changes over 0.1 eV. Whether the flat cluster of six is the lower gave the observed wetting in 50 of 59 pairs, and wrongly said 'wets' in 9 and 'does not wet' in 0, while guessing that metals alone are wetted gets 50. No nitride, silica or passivated face was among these. The search can miss a form's lowest cluster, and the slab, its mesh or a sheet's cell can be too small. A search of twice the effort from another seed, on 25 random pairs whose surface mostly stays intact, ended over 0.1 eV lower for 8 of 129 structures and as much higher for 1 (by at most 1.2 eV, or 11% of that one's binding against free atoms). It found 6 forms that the first hadn't, and missed 3. With a denser mesh (and a metal one layer thicker) or a wider sheet, the binding per atom of 12 clusters of four against free atoms moved by at most 0.09 eV (2%). Heaped less flat moved by at most 0.11 eV (10% of its mean size), but for one case whose new search missed the lowest heap, by 2.0 eV."], "members": [{"member": "2 atoms", "r²SCAN+rVV10": 0.32, "RPBE": 0.03, "PBEsol": 0.35}, {"member": "3 atoms", "r²SCAN+rVV10": 0.23, "RPBE": -0.03, "PBEsol": 0.25}, {"member": "4 atoms", "note": "Its own record lists doubts.", "r²SCAN+rVV10": 0.22, "RPBE": 0.0, "PBEsol": 0.24}, {"member": "5 atoms", "note": "Its own record lists doubts.", "r²SCAN+rVV10": 0.18, "RPBE": 0.0, "PBEsol": 0.2}, {"member": "6 atoms", "note": "Its own record lists doubts.", "r²SCAN+rVV10": 0.14, "RPBE": -0.02, "PBEsol": 0.15}], "agreement": {"margin": 0.04, "all methods": {"on_each_member's_sign": {"agree": 0, "disagree": 0, "too_close_to_tell": 5}, "on_each_pair's_order": {"agree": 2, "disagree": 0, "too_close_to_tell": 8}}, "RPBE against r²SCAN+rVV10": {"on_each_member's_sign": {"agree": 0, "disagree": 0, "too_close_to_tell": 5}, "on_each_pair's_order": {"agree": 2, "disagree": 0, "too_close_to_tell": 8}, "mean_difference": -0.222, "mean_absolute_difference_as_percent_of_the_mean_size": 101.8, "mean_absolute_difference_in_changes_between_members_as_percent_of_their_mean_size": 82.9}, "PBEsol against r²SCAN+rVV10": {"on_each_member's_sign": {"agree": 5, "disagree": 0}, "on_each_pair's_order": {"agree": 7, "disagree": 0, "too_close_to_tell": 3}, "mean_difference": 0.02, "mean_absolute_difference_as_percent_of_the_mean_size": 9.2, "mean_absolute_difference_in_changes_between_members_as_percent_of_their_mean_size": 9.8}}}]}